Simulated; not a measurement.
{"property": "nucleation of a metal on a surface: a small cluster, flat against heaped", "metal": "Mg", "atoms": 2, "substrate": "TiN(111), with a full layer of F in the places of the next N", "series": ["Mg clusters on TiN(111), with a full layer of F in the places of the next N, by the number of atoms", "Clusters of 2 atoms on TiN(111), with a full layer of F in the places of the next N, by the metal", "Clusters of 2 Mg atoms, by the substrate"], "slab": "The slab was cut from the bulk crystal, with 7 atomic layers, of which 4 are Ti. The lowest 3 are held at the bulk's places. A held layer of O covers its back. Its cell has 108 atoms. The full, ordered layer is an idealised ending.", "method": "Plane-wave PAW DFT, with a dipole correction, a 3×3 k-mesh and 0.15 eV of Gaussian smearing, from which the energies are extrapolated to none. r²SCAN+rVV10 (cutoff 570 eV) chose the structures. RPBE (510 eV) and PBEsol (510 eV) relaxed those again wherever they give a value, with no wider search. All are on r²SCAN+rVV10's lattice. In the DFT code each final energy had a search for lower electronic states with collinear spins, which doesn't try every magnetic order. There is no spin–orbit, zero-point or thermal term, and no vibrations were calculated. The free atom is in each method's lowest state, which needn't be the real atom's.", "search": "The learned potentials PET-MAD-S v1.6.0 and PET-OMat-S v1.0.0 (with D3) and a third one relaxed 406 random, grown and altered starts, some of them as deep as the lone adatom, and any that split or came within 4.3 Å of its periodic image was dropped. r²SCAN+rVV10 at 450 eV on a 2×2 k-mesh shifted off Γ began to relax 15 of their low structures, and went on with 8, of which 3 had the full settings. A potential also chose some of the relaxations' steps, but every structure here ends on DFT's own forces (at most 0.06 eV/Å, or 0.08 in the other relaxed methods). RPBE's values for the lone adatom are from another structure, which another search had chosen, and which is 0.16 eV lower in that method. The lone adatom was relaxed from a structure that another search had found.", "definitions": "A cluster is heaped if an atom sits on top of others, or stands over 1.2 Å above one and clearly further from the slab, so an upright one counts. Any other is called flat, and can be tilted, puckered or even three-dimensional. Either may be a saddle. One under which a bond of the slab has parted counts apart, as reacted. Reactions, alloying and defects weren't searched for. But for their difference, the energies are of the lower of flat and heaped, and a positive binding is a gain.", "known_errors": "This method missed our own marks against measurements. In r²SCAN+rVV10, dimers' binding on metals had a median error of 47% (0.09 eV; always guessing the measured median gives 34%), too strong in 6 of 14, with the right sign in 10 of 11 changes over 0.1 eV. Lone atoms' binding, nearly all on metals, had a median error of 26% (0.53 eV; always guessing the measured median gives 15%), too strong in 21 of 26, with the right sign in 48 of 62 changes over 0.1 eV. Whether the flat cluster of six is the lower gave the observed wetting in 50 of 59 pairs, and wrongly said 'wets' in 9 and 'does not wet' in 0, while guessing that metals alone are wetted gets 50. No nitride, silica or passivated face was among these. A search of twice the effort from another seed, on 25 random pairs of this sort, ended over 0.1 eV lower for 8 of 129 structures and as much higher for 1 (by at most 1.2 eV, or 11% of that one's binding against free atoms). It found 6 forms that the first hadn't, and missed 3. With a denser mesh (and a metal one layer thicker) or a wider sheet, the binding per atom of 12 clusters of four against free atoms moved by at most 0.09 eV (2%). Heaped less flat moved by at most 0.11 eV (10% of its mean size), but for one case whose new search missed the lowest heap, by 2.0 eV.", "energies_eV": {"heaped less flat, for the whole cluster (positive if flat is lower)": {"r²SCAN+rVV10": -0.07, "RPBE": -0.16, "PBEsol": -0.02}, "binding per atom, against lone adatoms": {"r²SCAN+rVV10": 0.24, "RPBE": 0.2, "PBEsol": 0.31}, "binding of the last atom, against a lone adatom": {"r²SCAN+rVV10": 0.49, "RPBE": 0.39, "PBEsol": 0.62}, "energy per atom over the bulk metal": {"r²SCAN+rVV10": 1.37, "RPBE": 1.11, "PBEsol": 1.39}, "binding per atom, against free atoms": {"r²SCAN+rVV10": 0.45, "RPBE": 0.22, "PBEsol": 0.32}}, "agreement_on_the_sign": {"heaped less flat, for the whole cluster (positive if flat is lower)": "too close to tell, as a value is within 0.05 eV of zero", "binding per atom, against lone adatoms": "all 3 methods agree"}, "structures_in_r²SCAN+rVV10": {"surface_cell_ang": [[10.35, 0.0], [-5.17, 8.96]], "flat": {"shape": "a line", "raised_atoms": 0, "distances_between_neighbours_ang": [2.82], "each_atom's_nearest_in_the_slab_ang": ["F 1.99, F 2.04", "F 1.98, F 2.04, F 2.15"], "heights_over_the_clean_slab's_highest_atom_but_H_ang": [1.71, 1.57], "largest_move_of_a_slab_atom_but_H_ang": 0.55, "atoms'_Hirshfeld_moments_muB": [0.0, 0.0], "moment_of_the_cell_muB": 0.0, "work_function_eV": 3.0, "binding_within_the_cluster_lifted_off_and_frozen_eV": -0.12, "binding_of_that_frozen_cluster_to_the_slab_eV": 0.94, "distance_to_its_periodic_image_ang": 7.9, "atoms_from_its_middle_ang": ["Mg -1.17 0.78 0.07", "Mg 1.17 -0.78 -0.07"], "nearest_slab_atoms_ang": ["F 1.98 -2.16 -1.23", "F -2.65 0.55 -1.25", "F -0.48 1.98 -1.43", "F 2.11 0.43 -1.42", "F -0.34 -0.93 -1.59", "Ti 0.51 0.63 -2.93", "Ti -2.16 2.00 -2.90", "Ti 0.53 -2.56 -2.88", "Ti 3.04 -1.01 -2.89"]}, "heaped": {"shape": "a line", "raised_atoms": 1, "distances_between_neighbours_ang": [2.98], "each_atom's_nearest_in_the_slab_ang": ["F 4.50", "F 2.05, F 2.05, F 2.06"], "heights_over_the_clean_slab's_highest_atom_but_H_ang": [4.48, 1.53], "largest_move_of_a_slab_atom_but_H_ang": 0.3, "atoms'_Hirshfeld_moments_muB": [-0.6, -0.3], "moment_of_the_cell_muB": -0.9, "work_function_eV": 3.55, "binding_within_the_cluster_lifted_off_and_frozen_eV": 0.01, "binding_of_that_frozen_cluster_to_the_slab_eV": 0.88, "distance_to_its_periodic_image_ang": 10.3, "atoms_from_its_middle_ang": ["Mg 0.16 0.15 1.47", "Mg -0.16 -0.15 -1.47"], "nearest_slab_atoms_ang": ["F 0.56 -1.56 -2.77", "F -1.75 -0.23 -2.77", "F 0.59 1.14 -2.90", "Ti 1.58 -0.31 -4.27", "Ti -1.17 1.27 -4.27", "Ti -1.08 -1.74 -4.28"]}}, "lone_adatom": {"binding_against_the_free_atom_eV": {"r²SCAN+rVV10": 0.2, "RPBE": 0.02, "PBEsol": 0.01}, "in_r²SCAN+rVV10": {"each_atom's_nearest_in_the_slab_ang": ["F 2.06, F 2.06, F 2.08"], "heights_over_the_clean_slab's_highest_atom_but_H_ang": [1.55], "largest_move_of_a_slab_atom_but_H_ang": 0.29, "bader_charge_e": 1.02, "atoms'_Hirshfeld_moments_muB": [0.8], "moment_of_the_cell_muB": 0.9, "work_function_eV": 3.8}}, "free_atom's_unpaired_electrons": {"r²SCAN+rVV10": 0.0, "RPBE": 0.0, "PBEsol": 0.0}, "bulk_metal_cohesive_energy_eV": {"r²SCAN+rVV10": 1.82, "RPBE": 1.33, "PBEsol": 1.72}, "clean_slab_in_r²SCAN+rVV10": {"work_function_eV": 4.28}, "run_times": ["relaxations with a learned potential, and not DFT, 6 runs (109 to 110 atoms): 1 to 13 s each on one shared H100.", "search for a cluster's structures on the learned potential PET-MAD-S v1.6.0, 2 runs (109 to 110 atoms): 145 to 352 s each on 8 vCPUs (AMD EPYC, Intel Xeon).", "search for a cluster's structures on the learned potential PET-OMat-S v1.0.0, 2 runs (109 to 110 atoms): 94 to 411 s each on 8 vCPUs (AMD EPYC).", "r²SCAN+rVV10 points of a first look at a cluster, in the DFT code, 7 runs (109 to 110 atoms): 11 to 15 s each on one H100.", "r²SCAN+rVV10 points of a first look at a cluster (first steps chosen on PET-MAD-S v1.6.0, corrected to them), in the DFT code, 6 runs (109 to 110 atoms): 19 to 23 s each on one H100.", "r²SCAN+rVV10 points of a first look at a cluster (first steps chosen on PET-OMat-S v1.0.0, corrected to them), in the DFT code, 10 runs (109 to 110 atoms): 17 to 25 s each on one H100.", "r²SCAN+rVV10 points that relax a cluster (first steps chosen on PET-OMat-S v1.0.0, corrected to them), in the DFT code, 3 runs (110 atoms): 16 to 26 s each on one H100.", "r²SCAN+rVV10 points that relax a cluster (first steps chosen on PET-MAD-S v1.6.0, corrected to them), in the DFT code, 2 runs (110 atoms): 33 to 36 s each on one H100.", "r²SCAN+rVV10 points that relax a cluster, with the search for lower states (first steps chosen on PET-OMat-S v1.0.0, corrected to them), in the DFT code (110 atoms): 58 s on one H100.", "r²SCAN+rVV10 points that relax a cluster, with the search for lower states, in the DFT code, 4 runs (109 to 110 atoms): 37 to 56 s each on one H100.", "r²SCAN+rVV10 points that relax a cluster, with the search for lower states (first steps chosen on PET-MAD-S v1.6.0, corrected to them), in the DFT code (110 atoms): 162 s on one H100.", "search for a cluster's structures at the lone adatom's depth, on the learned potential PET-MAD-S v1.6.0 (110 atoms): 62 s on 16 vCPUs (Intel Xeon).", "search for a cluster's structures at the lone adatom's depth, on the learned potential PET-OMat-S v1.0.0 (110 atoms): 38 s on 16 vCPUs (Intel Xeon).", "RPBE points that relax a cluster, with the search for lower states (first steps chosen on PET-OMat-S v1.0.0, corrected to them), in the DFT code (110 atoms): 33 s on one H100.", "PBEsol points that relax a cluster, with the search for lower states (first steps chosen on PET-OMat-S v1.0.0, corrected to them), in the DFT code (110 atoms): 90 s on one H100.", "r²SCAN+rVV10 single points of a cluster lifted off its slab, with the search for lower states, in the DFT code, 2 runs (2 atoms): 9 to 15 s each on one H100.", "RPBE points that relax a cluster, with the search for lower states (first steps chosen on PET-MAD-S v1.6.0, corrected to them), in the DFT code (110 atoms): 57 s on one H100.", "PBEsol points that relax a cluster, with the search for lower states (first steps chosen on PET-MAD-S v1.6.0, corrected to them), in the DFT code (110 atoms): 70 s on one H100.", "r²SCAN+rVV10 relaxation of a clean slab (108 atoms): 663 s on 16 vCPUs (AMD EPYC).", "test of whether clusters break a slab's bonds, on the learned potential PET-MAD-S v1.6.0 (112 atoms): 180 s on 4 vCPUs (Intel Xeon).", "test of whether clusters break a slab's bonds, on the learned potential PET-OMat-S v1.0.0 (112 atoms): 95 s on 4 vCPUs (Intel Xeon).", "drawing of a cluster's random starts, 8 runs (109 to 112 atoms): 3 s each on 4 vCPUs (AMD EPYC, Intel Xeon).", "RPBE relaxation of a clean slab, 2 runs (108 atoms): 31 to 391 s each on 16 vCPUs (AMD EPYC).", "RPBE points that relax a cluster, with the search for lower states, in the DFT code, 2 runs (109 atoms): 32 to 42 s each on one H100.", "PBEsol relaxation of a clean slab, 2 runs (108 atoms): 29 to 458 s each on 16 vCPUs (AMD EPYC).", "PBEsol points that relax a cluster, with the search for lower states, in the DFT code, 2 runs (109 atoms): 23 to 60 s each on one H100.", "r²SCAN+rVV10 single point of a clean slab, with the search for lower states, in the DFT code (108 atoms): 564 s on 16 vCPUs (AMD EPYC).", "r²SCAN+rVV10 states of a free atom in the DFT code (1 atoms): 65 s on 8 vCPUs (AMD EPYC).", "r²SCAN+rVV10 relaxation of a bulk metal in the DFT code (2 atoms): 13 s on 8 vCPUs (AMD EPYC).", "RPBE single point of a clean slab, with the search for lower states, in the DFT code (108 atoms): 277 s on 16 vCPUs (AMD EPYC).", "RPBE states of a free atom in the DFT code (1 atoms): 10 s on 8 vCPUs (AMD EPYC).", "RPBE relaxation of a bulk metal in the DFT code (2 atoms): 11 s on 8 vCPUs (AMD EPYC).", "PBEsol single point of a clean slab, with the search for lower states, in the DFT code (108 atoms): 286 s on 16 vCPUs (AMD EPYC).", "PBEsol states of a free atom in the DFT code (1 atoms): 8 s on 8 vCPUs (AMD EPYC).", "PBEsol relaxation of a bulk metal in the DFT code (2 atoms): 9 s on 8 vCPUs (AMD EPYC)."]}